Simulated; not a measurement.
{"material": "I-42m Cu₂CdGeTe₄(103) on P6₃/mmc MoS₂(0001)", "family": "junctions of semiconductors and insulators", "design": {"substrate": "MoS2", "film": "Cu2CdGeTe4", "fit": 1}, "method": "One abrupt interface between two stoichiometric slabs in vacuum, at 0 K, with the film strained to the substrate. Indices are on the axes of each space group's standard setting. Each crystal was relaxed beforehand in r²SCAN+rVV10 in VASP. The learned potential PET-MAD ranked its faces and endings, and with D3 chose the arrangement, and but for magnetic metals and some other magnets set the film's thinning and inner displacements and each slab's far face, which DFT holds as they are. r²SCAN+rVV10 in our DFT code (PAW, 480 eV, dipole correction) relaxed up to 6 Å on each side of the interface, and the same atoms of each slab alone, for up to three pairs of endings. The values are those of the pair with the highest work of separation less the cost of its two cuts, which is the potential's less what the bare slabs gain in DFT. Band edges are those of the unstrained bulk crystals in HSE06, plus any spin–orbit shift from r²SCAN in VASP, lined up by the atoms' potentials in each slab's middle, and followed to the interface along any field there.", "check_against_measurements": {"summary": "The valence offsets were compared with published measurements on 103 pairs, whatever face was measured, and the conduction offsets on 40, many of them derived from measured gaps. They were 0.91 and 0.93 eV off (root mean square). Half of the valence offsets were within 0.38 eV, but 19 missed by over 1 eV, and the worst by 3.9 eV. Sorted afterwards, those with a face that is said to be made neutral by a partly filled plane, or with a warning of a field, did no better than predicting no change, and those with a gap of over 6 eV were about 1.2 eV off. The work and the dipole are unchecked. About a fifth of the library was added after this comparison: most of its magnets, ordered alloys and semimetals, every crystal of over 24 atoms, and those with Pr, Nd or a noble gas.", "properties": {"valence offset": {"bar": "missed, with a mean error in a change of 0.92 eV, against a bar of 0.35 and 1.76 for predicting no change", "least_change_taken_as_resolved": "0.95 eV"}, "conduction offset": {"bar": "missed, with a mean error in a change of 0.70 eV, against a bar of 0.35 and 1.42 for predicting no change", "least_change_taken_as_resolved": "0.95 eV"}}}, "known_limit": "Our DFT code often warns that a k-mesh, which is shifted off Γ, lacks the crystal's symmetry. For 107 bulk crystals with that warning, the HSE06 gaps were within 0.1 eV of VASP's. Its effect on the slabs is untested.", "warnings": ["Spin–orbit coupling may close or invert Cu₂CdGeTe₄'s gap, which these edges don't allow for, so they may be out by a few tenths of an eV.", "Nothing tests how far the two crystals would react in time, or whether this interface could be grown. Other faces, endings or oxygen contents can give very different values."], "caution": "Some of these results are doubtful; see the notes after them.", "substrate": {"formula": "MoS2", "space_group": "P6_3/mmc", "lattice_lengths_A": [3.175, 3.175, 12.402], "face": "(0001)", "cells_in_the_ending": 1, "outer_planes_before_relaxing": "S, Mo at 1.6 Å", "on_the_relaxed_bare_face": "each element's outermost atom lies at a depth of 0.0 Å for S and 1.6 Å for Mo", "hse06_gap_eV": 1.45, "r2scan_rvv10_gap_without_spin_orbit_coupling_eV": 1.01, "spin_orbit_coupling_included": true, "bare_ionisation_energy_eV": 5.73, "bare_electron_affinity_eV": 4.29}, "film": {"formula": "Cu2CdGeTe4", "space_group": "I-42m", "lattice_lengths_A": [6.153, 6.153, 11.938], "face": "(103)", "cells_in_the_ending": 1, "outer_planes_before_relaxing": "Cu, Te at 0.3 Å, Cd at 0.8 Å, Te at 1.3 Å", "on_the_relaxed_bare_face": "each element's outermost atom lies at a depth of 0.0 Å for Te, 0.8 Å for Cu, 1.2 Å for Cd and 2.1 Å for Ge", "note": "The lattice lengths are the unstrained crystal's, and the bare levels the strained film's.", "hse06_gap_eV": 0.53, "r2scan_rvv10_gap_without_spin_orbit_coupling_eV": 0.16, "spin_orbit_coupling_included": true, "bare_ionisation_energy_eV": 4.95, "bare_electron_affinity_eV": 4.43}, "fit": "1 cell of Cu₂CdGeTe₄(103) on 8 of MoS₂(0001), with [010] along [11-20], in 69.8 Å² and 152 atoms; the film is strained by +3.2% and +0.1% in the plane and −1.7% along its normal", "values": {"valence_offset_eV": 0.89, "conduction_offset_eV": -0.03, "work_of_separation_J_per_m2": 0.25, "shortest_distance_across_A": 2.28, "interface_dipole_eV": 0.11, "alignment": "between types I and II, as the two conduction edges are nearly level"}, "standard_errors": {}, "definitions": {"valence_offset_eV": "The film's valence edge less the substrate's.", "conduction_offset_eV": "The film's conduction edge less the substrate's.", "work_of_separation_J_per_m2": "The energy to part the interface into two relaxed slabs, with the film still strained.", "shortest_distance_across_A": "The shortest distance between an atom of the substrate and one of the film.", "interface_dipole_eV": "How far joining raises the film's levels against the substrate's, from where a common vacuum level puts them."}, "search": ["the learned potential PET-MAD, with D3's dispersion, relaxed 32 placings of 2 pairs of endings, and has a work of separation of 0.28 J/m² for this one", "MoS₂ ends, before relaxing and in one cell of its face, in S, Mo at 1.6 Å", "Cu₂CdGeTe₄ ends, before relaxing and in one cell of its face, in Cu, Te at 0.3 Å, Cd at 0.8 Å, Te at 1.3 Å"], "other_endings": ["in the same DFT with Cu₂CdGeTe₄ ending in Te, Ge at 0.6 Å, CuTe at 1.3 Å, Te at 1.8 Å, which ranks 0.05 J/m² behind: valence offset +0.47 eV, conduction offset −0.46 eV, dipole −0.20 eV and work of separation 0.20 J/m², with a bare ionisation energy of 5.07 eV for Cu₂CdGeTe₄ and Te–S nearest across (its joined cell's furthest atom, of Ge, moved 0.90 Å)"], "bonding": "shortest distance across 2.28 Å (Cu–S, the film's atom first); contacts within 1.17 times their covalent radii and 0.7 Å of both atoms' shortest: Cu–S 1.4 per nm² at 2.28 Å", "structure": {"cell_A": [[-6.35, 0.0, 0.0], [3.175, -10.998, 0.0], [0.0, 0.0, 60.48]], "symbols": "S Mo S S Mo S S Mo S S Mo S S Mo S S Mo S S Mo S S Mo S S Mo S S Mo S S Mo S S Mo S S Mo S S Mo S S Mo S S Mo S S Mo S S Mo S S Mo S S Mo S S Mo S S Mo S S Mo S S Mo S S Mo S S Mo S S Mo S S Mo S S Mo S S Mo S S Mo S S Mo S Te Ge Te Cu Te Cd Te Cu Te Ge Te Cu Te Cd Te Cu Te Ge Te Cu Te Cd Te Cu Te Ge Te Cu Te Cd Te Cu Te Ge Te Cu Te Cd Te Cu Te Ge Te Cu Te Cd Te Cu Te Ge Te Cu Te Cd Te Cu", "substrate_atoms": 96, "positions_from_the_learned_potential_A": [[-0.0, -7.33, 6.97], [-1.59, -6.42, 8.53], [-0.0, -7.33, 10.08], [-1.59, -6.42, 13.13], [0.0, -7.33, 14.69], [-1.59, -6.42, 16.24], [0.0, -7.33, 19.33], [-1.59, -6.42, 20.89], [0.0, -7.33, 22.44], [-1.58, -6.4, 25.45], [0.02, -7.31, 26.99], [-1.58, -6.44, 28.56], [-1.59, -4.58, 6.97], [-3.18, -3.67, 8.53], [-1.59, -4.58, 10.08], [-3.17, -3.67, 13.13], [-1.59, -4.58, 14.69], [-3.17, -3.67, 16.24], [-1.59, -4.58, 19.33], [-3.17, -3.67, 20.89], [-1.59, -4.58, 22.44], [-3.16, -3.66, 25.49], [-1.58, -4.59, 27.04], [-3.16, -3.68, 28.6], [-3.18, -1.83, 6.97], [-4.76, -0.92, 8.53], [-3.18, -1.83, 10.08], [-4.76, -0.92, 13.13], [-3.17, -1.83, 14.69], [-4.76, -0.92, 16.24], [-3.17, -1.83, 19.33], [-4.76, -0.92, 20.89], [-3.17, -1.83, 22.44], [-4.75, -0.93, 25.47], [-3.17, -1.84, 27.05], [-4.76, -0.92, 28.58], [-3.18, -7.33, 6.97], [1.59, -6.42, 8.53], [-3.18, -7.33, 10.08], [1.59, -6.42, 13.13], [-3.17, -7.33, 14.69], [1.59, -6.42, 16.24], [-3.17, -7.33, 19.33], [1.59, -6.42, 20.89], [-3.17, -7.33, 22.44], [1.61, -6.4, 25.45], [-3.16, -7.34, 27.0], [1.6, -6.43, 28.57], [-4.76, -4.58, 6.97], [-0.0, -3.67, 8.53], [-4.76, -4.58, 10.08], [0.0, -3.67, 13.13], [-4.76, -4.58, 14.69], [0.0, -3.67, 16.24], [-4.76, -4.58, 19.33], [0.0, -3.67, 20.89], [-4.76, -4.58, 22.44], [0.01, -3.67, 25.48], [-4.75, -4.59, 27.04], [0.02, -3.67, 28.59], [-0.0, -1.83, 6.97], [-1.59, -0.92, 8.53], [-0.0, -1.83, 10.08], [-1.59, -0.92, 13.13], [0.0, -1.83, 14.69], [-1.59, -0.92, 16.24], [0.0, -1.83, 19.33], [-1.59, -0.92, 20.89], [0.0, -1.83, 22.44], [-1.58, -0.93, 25.49], [0.02, -1.84, 27.04], [-1.57, -0.9, 28.61], [1.59, -10.08, 6.97], [-0.0, -9.16, 8.53], [1.59, -10.08, 10.08], [0.0, -9.16, 13.13], [1.59, -10.08, 14.69], [0.0, -9.16, 16.24], [1.59, -10.08, 19.33], [0.0, -9.16, 20.89], [1.59, -10.08, 22.44], [0.02, -9.17, 25.44], [1.62, -10.08, 27.01], [0.03, -9.14, 28.5], [-1.59, -10.08, 6.97], [-3.18, -9.16, 8.53], [-1.59, -10.08, 10.08], [-3.17, -9.16, 13.13], [-1.59, -10.08, 14.69], [-3.17, -9.16, 16.24], [-1.59, -10.08, 19.33], [-3.17, -9.16, 20.89], [-1.59, -10.08, 22.44], [-3.16, -9.17, 25.44], [-1.58, -10.09, 27.01], [-3.15, -9.15, 28.57], [-0.12, -6.48, 53.51], [0.79, -8.46, 52.34], [-0.3, -10.72, 52.66], [-2.32, -1.64, 51.51], [-3.73, -3.68, 51.96], [-1.97, -5.82, 51.44], [-3.48, -8.25, 50.87], [-1.82, -10.23, 50.63], [-0.17, -1.27, 50.3], [-5.09, -3.43, 49.75], [-0.23, -5.52, 49.17], [1.27, -7.6, 48.93], [-0.4, -9.54, 48.6], [-1.92, -0.8, 48.11], [-3.59, -3.06, 47.61], [-1.92, -5.0, 47.3], [-3.38, -7.1, 47.05], [-1.91, -9.22, 46.47], [-0.22, -0.33, 45.88], [-5.09, -2.43, 45.62], [-0.4, -4.37, 45.32], [1.26, -6.63, 44.82], [-0.41, -8.89, 44.33], [1.26, -10.82, 44.01], [-3.38, -1.93, 43.76], [-1.91, -4.05, 43.18], [-3.39, -6.16, 42.59], [-1.91, -8.25, 42.34], [2.77, -10.2, 42.03], [-5.09, -1.46, 41.53], [-0.41, -3.72, 41.04], [1.26, -5.66, 40.72], [-0.21, -7.75, 40.47], [1.26, -9.88, 39.9], [-3.39, -0.99, 39.3], [-1.91, -3.09, 39.05], [-3.58, -5.03, 38.74], [-1.92, -7.29, 38.25], [-3.59, -9.55, 37.75], [-5.09, -0.49, 37.44], [-0.21, -2.58, 37.19], [1.26, -4.71, 36.61], [-0.23, -6.79, 36.04], [1.27, -8.87, 35.75], [-0.4, -10.84, 35.51], [-1.91, -2.09, 34.92], [-3.53, -4.38, 34.49], [-1.74, -6.26, 34.01], [-3.33, -8.33, 33.93], [-1.96, -10.54, 33.42], [-0.23, -1.62, 32.65], [0.86, -3.9, 33.0], [-0.67, -5.46, 31.85], [0.74, -7.75, 32.33], [-0.52, -10.06, 31.35], [-1.74, -0.63, 30.86]], "relaxed_positions_A": [[-0.0, -7.33, 6.97], [-1.59, -6.42, 8.53], [-0.0, -7.33, 10.08], [-1.59, -6.42, 13.13], [0.0, -7.33, 14.69], [-1.59, -6.42, 16.24], [0.0, -7.33, 19.33], [-1.59, -6.42, 20.89], [0.0, -7.33, 22.44], [-1.58, -6.38, 25.5], [0.01, -7.3, 27.04], [-1.58, -6.42, 28.61], [-1.59, -4.58, 6.97], [-3.18, -3.67, 8.53], [-1.59, -4.58, 10.08], [-3.17, -3.67, 13.13], [-1.59, -4.58, 14.69], [-3.17, -3.67, 16.24], [-1.59, -4.58, 19.33], [-3.17, -3.67, 20.89], [-1.59, -4.58, 22.44], [-3.16, -3.64, 25.54], [-1.58, -4.57, 27.09], [-3.16, -3.66, 28.66], [-3.18, -1.83, 6.97], [-4.76, -0.92, 8.53], [-3.18, -1.83, 10.08], [-4.76, -0.92, 13.13], [-3.17, -1.83, 14.69], [-4.76, -0.92, 16.24], [-3.17, -1.83, 19.33], [-4.76, -0.92, 20.89], [-3.17, -1.83, 22.44], [-4.75, -0.92, 25.53], [-3.17, -1.82, 27.11], [-4.76, -0.9, 28.64], [-3.18, -7.33, 6.97], [1.59, -6.42, 8.53], [-3.18, -7.33, 10.08], [1.59, -6.42, 13.13], [-3.17, -7.33, 14.69], [1.59, -6.42, 16.24], [-3.17, -7.33, 19.33], [1.59, -6.42, 20.89], [-3.17, -7.33, 22.44], [1.6, -6.38, 25.5], [-3.16, -7.32, 27.05], [1.6, -6.42, 28.62], [-4.76, -4.58, 6.97], [-0.0, -3.67, 8.53], [-4.76, -4.58, 10.08], [0.0, -3.67, 13.13], [-4.76, -4.58, 14.69], [0.0, -3.67, 16.24], [-4.76, -4.58, 19.33], [0.0, -3.67, 20.89], [-4.76, -4.58, 22.44], [0.01, -3.65, 25.54], [-4.75, -4.57, 27.09], [0.01, -3.66, 28.65], [-0.0, -1.83, 6.97], [-1.59, -0.92, 8.53], [-0.0, -1.83, 10.08], [-1.59, -0.92, 13.13], [0.0, -1.83, 14.69], [-1.59, -0.92, 16.24], [0.0, -1.83, 19.33], [-1.59, -0.92, 20.89], [0.0, -1.83, 22.44], [-1.58, -0.92, 25.54], [0.01, -1.83, 27.09], [-1.57, -0.88, 28.68], [1.59, -10.08, 6.97], [-0.0, -9.16, 8.53], [1.59, -10.08, 10.08], [0.0, -9.16, 13.13], [1.59, -10.08, 14.69], [0.0, -9.16, 16.24], [1.59, -10.08, 19.33], [0.0, -9.16, 20.89], [1.59, -10.08, 22.44], [0.02, -9.16, 25.49], [1.61, -10.06, 27.06], [0.03, -9.12, 28.57], [-1.59, -10.08, 6.97], [-3.18, -9.16, 8.53], [-1.59, -10.08, 10.08], [-3.17, -9.16, 13.13], [-1.59, -10.08, 14.69], [-3.17, -9.16, 16.24], [-1.59, -10.08, 19.33], [-3.17, -9.16, 20.89], [-1.59, -10.08, 22.44], [-3.15, -9.16, 25.5], [-1.57, -10.07, 27.07], [-3.15, -9.14, 28.62], [-0.13, -6.49, 53.55], [0.77, -8.47, 52.38], [-0.31, -10.73, 52.7], [-2.34, -1.65, 51.55], [-3.74, -3.69, 52.0], [-1.99, -5.82, 51.48], [-3.49, -8.26, 50.91], [-1.83, -10.24, 50.67], [-0.19, -1.28, 50.34], [-5.1, -3.44, 49.79], [-0.24, -5.53, 49.21], [1.26, -7.61, 48.97], [-0.41, -9.55, 48.64], [-1.93, -0.81, 48.15], [-3.6, -3.07, 47.65], [-1.93, -5.01, 47.34], [-3.4, -7.1, 47.09], [-1.93, -9.23, 46.51], [-0.23, -0.34, 45.92], [-5.1, -2.44, 45.66], [-0.42, -4.38, 45.36], [1.25, -6.64, 44.86], [-0.43, -8.9, 44.37], [1.25, -10.83, 44.05], [-3.4, -1.94, 43.8], [-1.93, -4.06, 43.22], [-3.4, -6.17, 42.63], [-1.93, -8.26, 42.38], [2.76, -10.2, 42.07], [-5.1, -1.47, 41.57], [-0.43, -3.73, 41.08], [1.25, -5.66, 40.77], [-0.22, -7.76, 40.51], [1.25, -9.89, 39.94], [-3.4, -1.0, 39.34], [-1.93, -3.09, 39.09], [-3.59, -5.04, 38.78], [-1.93, -7.3, 38.29], [-3.6, -9.56, 37.79], [-5.1, -0.5, 37.48], [-0.22, -2.59, 37.23], [1.25, -4.72, 36.65], [-0.24, -6.81, 36.07], [1.27, -8.89, 35.79], [-0.4, -10.87, 35.55], [-1.92, -2.13, 34.97], [-3.56, -4.41, 34.5], [-1.76, -6.26, 34.06], [-3.32, -8.35, 33.97], [-1.99, -10.59, 33.48], [-0.24, -1.69, 32.69], [0.86, -3.94, 32.99], [-0.65, -5.54, 31.88], [0.75, -7.82, 32.4], [-0.55, -10.11, 31.4], [-1.78, -0.66, 30.94]], "largest_force_eV_per_A": 0.072}, "notes_on_the_results": {"warnings": ["Alone, the slab of Cu₂CdGeTe₄ has rearranged, moving an atom of Cu by 1.3 Å. Its bare levels are that slab's, and the work is measured against it."]}, "run_times": ["structure search with the learned potential PET-MAD and D3 (152 atoms): 330 s on 16 vCPUs (AMD EPYC).", "r²SCAN+rVV10 potentials and edges of a bulk crystal in our DFT code, 2 runs (6 to 8 atoms): 5 to 7 s each on 16 vCPUs (AMD EPYC, Intel Xeon).", "HSE06 band edges of a bulk crystal in our DFT code, 2 runs (6 to 8 atoms): 6 to 37 s each on 16 vCPUs (AMD EPYC).", "r²SCAN+rVV10 relaxation of a slab in our DFT code, 5 runs (56 to 152 atoms): 61 to 759 s each on 16 vCPUs (AMD EPYC, Intel Xeon).", "r²SCAN+rVV10 single point of a slab in our DFT code, 5 runs (56 to 152 atoms): 50 to 357 s each on 16 vCPUs (AMD EPYC, Intel Xeon)."]}